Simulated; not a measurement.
{"material": "Cmcm ZrSi(010) on Pnma GeS(100)", "family": "metals on semiconductors and insulators", "design": {"substrate": "GeS", "film": "ZrSi", "fit": 1}, "method": "One abrupt interface between two stoichiometric slabs in vacuum, at 0 K, with the film strained to the substrate. Each crystal was relaxed beforehand in r²SCAN+rVV10 in VASP. The learned potential PET-MAD ranked its faces and endings, and with D3 chose the arrangement, and but for a ferromagnet set the film's thinning and inner displacements and each slab's far face, which DFT holds as they are. r²SCAN+rVV10 in our DFT code (PAW, 480 eV, dipole correction) relaxed up to 6 Å on each side of the interface, and the same atoms of each slab alone, for up to three pairs of endings. The values are those of the pair with the highest work of separation less what its two cuts cost in the potential. Band edges are those of the unstrained bulk crystals in HSE06, plus any spin–orbit shift from r²SCAN in VASP, lined up by the atoms' potentials in each slab's middle, and followed to the interface along any field there.", "check_against_measurements": {"summary": "The barriers were compared with published measurements on 249 pairs, whatever face was measured and with a pair's two barriers related by its measured gap, and were 0.45 eV off for electrons and 0.53 for holes (root mean square), with the largest misses on wide gaps. Their differences between two substrates under one metal beat predicting none, though for electrons only narrowly without the gaps of over 5 eV, but those between two metals on one substrate didn't: they were 0.44 eV off against 0.38, though 70% of those measured at 0.2 eV or more had the right sign. The works were compared with those of 62 pairs, mostly from liquid drops on ceramics or glass and then raised by 28% (the median by which the solid metals' calculated surface energies exceed their liquids' measured surface tensions), and were 0.76 J/m² too high on average, most of all on nitrides, SiC and diamond, and their differences were worse than predicting none (1.04 against 0.54 J/m²). The dipole is unchecked. Where two metals' barriers were calculated to differ by 0.65 eV or more, the measured difference was typically a third of that, so a ranking of metals is the calculation's, and may not hold in real contacts. The 25 electron barriers that were calculated at 0.6 eV or less, with 1.5 eV or more for holes, were 0.5 eV too low on average. About a fifth of the library was added after this comparison: most of its magnets, ordered alloys and semimetals, every crystal of over 24 atoms, and those with Pr, Nd or a noble gas. Eleven electron barriers with those metals, seven of them Cr's, were then 0.77 eV off, or 0.43 without Cr on BN, which was 2.2 eV too low. Three more were stopped unfinished.", "properties": {"electron barrier": {"bar": "missed, with an error in a change of substrate of 0.63 eV, against a bar of 0.40 and 1.31 for predicting no change", "least_change_taken_as_resolved": "0.65 eV"}, "hole barrier": {"bar": "missed, with an error in a change of substrate of 0.80 eV, against a bar of 0.40 and 1.71 for predicting no change", "least_change_taken_as_resolved": "0.8 eV"}}, "failed": {"a barrier's change between two metals on one substrate": "an error of 0.44 eV, against a bar of 0.40 and 0.38 for predicting no change", "work of separation": "an error in a change of 1.04 J/m², against a bar of 0.45 and 0.54 for predicting no change"}}, "known_limit": "Against measurements of liquid metals on crystals with a gap, this method's works of separation did worse than predicting no change. They are those of ideal, clean faces, and can be many times the measured ones, above all on diamond, SiC and nitrides.", "warnings": ["Nothing tests whether the two crystals would react, or whether this interface could be grown. Other faces, endings or oxygen contents can give very different values."], "substrate": {"formula": "GeS", "space_group": "Pnma", "lattice_lengths_A": [10.519, 3.602, 4.409], "face": "(100)", "cells_in_the_ending": 1, "outer_planes_before_relaxing": "GeS, GeS at 2.5 Å", "hse06_gap_eV": 1.69, "spin_orbit_coupling_included": true, "bare_ionisation_energy_eV": 5.16, "bare_electron_affinity_eV": 3.47}, "film": {"formula": "ZrSi", "space_group": "Cmcm", "lattice_lengths_A": [3.763, 9.933, 3.751], "face": "(010)", "cells_in_the_ending": 1, "outer_planes_before_relaxing": "Si, Zr at 0.7 Å, Zr at 2.7 Å", "bare_work_function_eV": 4.53}, "fit": "7 cells of ZrSi(010) on 6 of GeS(100), with [20-1] along [021], in 95.3 Å² and 204 atoms; the film is strained by +0.5% and −4.0% in the plane and +0.7% along its normal", "values": {"electron_barrier_eV": 1.0, "hole_barrier_eV": 0.69, "work_of_separation_J_per_m2": 0.65, "shortest_distance_across_A": 2.54, "interface_dipole_eV": 0.06}, "standard_errors": {}, "definitions": {"electron_barrier_eV": "The substrate's conduction edge less the Fermi level.", "hole_barrier_eV": "The Fermi level less the substrate's valence edge.", "work_of_separation_J_per_m2": "The energy to part the interface into two relaxed slabs, with the film still strained.", "shortest_distance_across_A": "The shortest distance between an atom of the substrate and one of the film.", "interface_dipole_eV": "How far joining raises the film's levels against the substrate's, from where a common vacuum level puts them."}, "search": ["the learned potential PET-MAD, with D3's dispersion, relaxed 32 placings, and has a work of separation of 0.73 J/m² for this one", "GeS ends, before relaxing and in one cell of its face, in GeS, GeS at 2.5 Å", "ZrSi ends, before relaxing and in one cell of its face, in Si, Zr at 0.7 Å, Zr at 2.7 Å"], "other_endings": [], "bonding": "shortest distance across 2.54 Å (Si–Ge, the film's atom first); contacts within 1.17 times their covalent radii and 0.7 Å of both atoms' shortest: Si–Ge 2.1 per nm² at 2.54–2.67 Å, Zr–S 2.1 per nm² at 2.74–2.97 Å, Zr–Ge 5.2 per nm² at 2.86–3.19 Å", "structure": {"cell_A": [[7.204, 4.409, 0.0], [-7.204, 8.819, 0.0], [0.0, 0.0, 53.76]], "symbols": "Ge S S Ge Ge S S Ge Ge S S Ge Ge S S Ge Ge S S Ge Ge S S Ge Ge S S Ge Ge S S Ge Ge S S Ge Ge S S Ge Ge S S Ge Ge S S Ge Ge S S Ge Ge S S Ge Ge S S Ge Ge S S Ge Ge S S Ge Ge S S Ge Ge S S Ge Ge S S Ge Ge S S Ge Ge S S Ge Ge S S Ge Ge S S Ge Ge S S Ge Ge S S Ge Ge S S Ge Ge S S Ge Ge S S Ge Ge S S Ge Si Zr Zr Si Si Zr Zr Si Si Zr Zr Si Si Zr Zr Si Si Zr Zr Si Si Zr Zr Si Si Zr Zr Si Si Zr Zr Si Si Zr Zr Si Si Zr Zr Si Si Zr Zr Si Si Zr Zr Si Si Zr Zr Si Si Zr Zr Si Si Zr Zr Si Si Zr Zr Si Si Zr Zr Si Si Zr Zr Si Si Zr Zr Si Si Zr Zr Si Si Zr Zr Si", "substrate_atoms": 120, "positions_from_the_learned_potential_A": [[-0.9, 7.06, 7.05], [-2.7, 8.66, 7.36], [-0.9, 6.47, 9.39], [-2.7, 4.87, 9.69], [-0.9, 8.24, 12.41], [-2.7, 6.64, 12.71], [-0.9, 4.44, 14.78], [-2.7, 6.03, 15.07], [-0.9, 7.19, 17.67], [-2.7, 8.79, 17.97], [-0.9, 6.58, 20.04], [-2.7, 4.99, 20.33], [-0.9, 8.24, 22.93], [-2.7, 6.64, 23.23], [-0.9, 4.44, 25.3], [-2.7, 6.03, 25.59], [-0.91, 7.08, 28.49], [-2.8, 8.63, 29.09], [-0.78, 6.46, 30.78], [-2.7, 5.15, 31.4], [-0.9, 11.46, 7.05], [4.5, 4.25, 7.36], [-0.9, 10.87, 9.39], [-2.7, 9.28, 9.69], [-0.9, 12.65, 12.41], [-2.7, 11.05, 12.71], [-0.9, 8.85, 14.78], [-2.7, 10.44, 15.07], [-0.9, 11.6, 17.67], [4.5, 4.38, 17.97], [-0.9, 10.99, 20.04], [-2.7, 9.4, 20.33], [-0.9, 12.65, 22.93], [-2.7, 11.05, 23.23], [-0.9, 8.85, 25.3], [-2.7, 10.44, 25.59], [-0.95, 11.54, 28.17], [4.58, 4.31, 28.45], [-0.92, 10.99, 30.55], [-2.81, 9.85, 31.23], [2.7, 2.65, 7.05], [0.9, 4.25, 7.36], [2.7, 2.06, 9.39], [-6.3, 9.28, 9.69], [2.7, 3.83, 12.41], [0.9, 2.24, 12.71], [-4.5, 8.85, 14.78], [0.9, 1.63, 15.07], [2.7, 2.78, 17.67], [0.9, 4.38, 17.97], [2.7, 2.17, 20.04], [0.9, 0.58, 20.33], [2.7, 3.83, 22.93], [0.9, 2.24, 23.23], [-4.5, 8.85, 25.3], [0.9, 1.63, 25.59], [2.75, 2.9, 27.98], [0.91, 4.48, 28.42], [2.65, 2.42, 30.37], [0.99, 0.8, 30.83], [2.7, 7.06, 7.05], [0.9, 8.66, 7.36], [2.7, 6.47, 9.39], [0.9, 4.87, 9.69], [2.7, 8.24, 12.41], [0.9, 6.64, 12.71], [2.7, 4.44, 14.78], [0.9, 6.03, 15.07], [2.7, 7.19, 17.67], [0.9, 8.79, 17.97], [2.7, 6.58, 20.04], [0.9, 4.99, 20.33], [2.7, 8.24, 22.93], [0.9, 6.64, 23.23], [2.7, 4.44, 25.3], [0.9, 6.03, 25.59], [2.77, 7.1, 28.57], [0.95, 8.56, 28.73], [2.85, 6.11, 31.14], [0.95, 4.57, 30.96], [-4.5, 7.06, 7.05], [-6.3, 8.66, 7.36], [-4.5, 6.47, 9.39], [0.9, 9.28, 9.69], [-4.5, 8.24, 12.41], [0.9, 11.05, 12.71], [2.7, 8.85, 14.78], [0.9, 10.44, 15.07], [-4.5, 7.19, 17.67], [-6.3, 8.79, 17.97], [-4.5, 6.58, 20.04], [0.9, 9.4, 20.33], [-4.5, 8.24, 22.93], [0.9, 11.05, 23.23], [2.7, 8.85, 25.3], [0.9, 10.44, 25.59], [-4.55, 7.1, 28.62], [-6.31, 8.7, 28.59], [-4.77, 6.39, 31.12], [0.67, 9.26, 31.34], [-0.9, 2.65, 7.05], [-2.7, 4.25, 7.36], [-0.9, 2.06, 9.39], [4.51, 4.87, 9.69], [-0.9, 3.83, 12.41], [4.5, 6.64, 12.71], [6.3, 4.44, 14.78], [4.5, 6.03, 15.07], [-0.9, 2.78, 17.67], [-2.7, 4.38, 17.97], [-0.9, 2.17, 20.04], [4.5, 4.99, 20.33], [-0.9, 3.83, 22.93], [4.5, 6.64, 23.23], [6.3, 4.44, 25.3], [4.5, 6.03, 25.59], [-0.93, 2.89, 28.29], [-2.76, 4.36, 29.02], [-0.75, 2.28, 30.6], [4.7, 4.85, 31.55], [2.9, 5.87, 46.71], [2.38, 8.39, 46.16], [2.9, 5.87, 43.99], [2.38, 8.39, 43.37], [3.92, 7.44, 41.8], [1.35, 6.81, 41.12], [3.92, 7.44, 39.05], [1.35, 6.81, 38.36], [2.89, 5.87, 36.77], [2.37, 8.4, 36.2], [2.87, 5.88, 33.9], [2.42, 8.41, 33.49], [-2.25, 4.61, 46.71], [-2.76, 7.13, 46.16], [-2.25, 4.61, 43.99], [-2.77, 7.13, 43.37], [-1.22, 6.18, 41.8], [-3.8, 5.55, 41.12], [-1.22, 6.18, 39.05], [-3.8, 5.55, 38.36], [-2.26, 4.61, 36.82], [-2.76, 7.13, 36.19], [-2.27, 4.6, 34.08], [-2.72, 7.11, 33.48], [-0.19, 7.76, 46.71], [-0.71, 10.27, 46.16], [-0.19, 7.76, 43.99], [-0.71, 10.28, 43.37], [0.84, 9.33, 41.8], [-1.74, 8.7, 41.12], [0.84, 9.33, 39.05], [-1.74, 8.7, 38.36], [-0.19, 7.76, 36.75], [-0.7, 10.28, 36.17], [-0.15, 7.78, 33.81], [-0.69, 10.33, 33.44], [1.87, 10.91, 46.71], [-5.85, 9.02, 46.16], [1.87, 10.91, 43.99], [-5.85, 9.02, 43.37], [-4.31, 8.07, 41.8], [0.32, 11.85, 41.12], [-4.31, 8.07, 39.05], [0.32, 11.85, 38.36], [1.87, 10.92, 36.77], [-5.86, 9.03, 36.14], [-5.31, 6.53, 33.92], [-5.87, 9.04, 33.27], [-3.28, 9.65, 46.71], [3.41, 3.35, 46.16], [-3.28, 9.65, 43.99], [3.41, 3.35, 43.37], [-2.25, 11.22, 41.8], [2.38, 1.77, 41.12], [-2.25, 11.22, 39.05], [2.38, 1.77, 38.36], [-3.28, 9.65, 36.78], [3.41, 3.35, 36.17], [-3.25, 9.62, 33.98], [3.37, 3.32, 33.42], [5.98, 3.98, 46.71], [5.47, 6.5, 46.16], [5.98, 3.98, 43.99], [5.47, 6.5, 43.37], [-0.19, 1.14, 41.8], [4.44, 4.92, 41.12], [-0.19, 1.14, 39.05], [4.44, 4.92, 38.36], [5.98, 3.97, 36.79], [5.46, 6.49, 36.2], [5.94, 4.0, 34.04], [5.47, 6.52, 33.46], [0.84, 2.72, 46.71], [0.32, 5.24, 46.16], [0.84, 2.72, 43.99], [0.32, 5.24, 43.37], [1.86, 4.29, 41.8], [-0.71, 3.66, 41.12], [1.86, 4.29, 39.05], [-0.71, 3.66, 38.36], [0.83, 2.72, 36.82], [0.32, 5.23, 36.19], [0.83, 2.71, 34.09], [0.28, 5.2, 33.48]], "relaxed_positions_A": [[-0.9, 7.06, 7.05], [-2.7, 8.66, 7.36], [-0.9, 6.47, 9.39], [-2.7, 4.87, 9.69], [-0.9, 8.24, 12.41], [-2.7, 6.64, 12.71], [-0.9, 4.44, 14.78], [-2.7, 6.03, 15.07], [-0.9, 7.19, 17.67], [-2.7, 8.79, 17.97], [-0.9, 6.58, 20.04], [-2.7, 4.99, 20.33], [-0.9, 8.24, 22.93], [-2.7, 6.64, 23.23], [-0.9, 4.44, 25.3], [-2.7, 6.03, 25.59], [-0.96, 7.06, 28.32], [-2.83, 8.63, 28.92], [-0.87, 6.46, 30.6], [-2.72, 5.07, 31.26], [-0.9, 11.46, 7.05], [4.5, 4.25, 7.36], [-0.9, 10.87, 9.39], [-2.7, 9.28, 9.69], [-0.9, 12.65, 12.41], [-2.7, 11.05, 12.71], [-0.9, 8.85, 14.78], [-2.7, 10.44, 15.07], [-0.9, 11.6, 17.67], [4.5, 4.38, 17.97], [-0.9, 10.99, 20.04], [-2.7, 9.4, 20.33], [-0.9, 12.65, 22.93], [-2.7, 11.05, 23.23], [-0.9, 8.85, 25.3], [-2.7, 10.44, 25.59], [-0.96, 11.59, 28.12], [4.56, 4.36, 28.43], [-0.92, 10.91, 30.48], [-2.83, 9.73, 31.09], [2.7, 2.65, 7.05], [0.9, 4.25, 7.36], [2.7, 2.06, 9.39], [-6.3, 9.28, 9.69], [2.7, 3.83, 12.41], [0.9, 2.24, 12.71], [-4.5, 8.85, 14.78], [0.9, 1.63, 15.07], [2.7, 2.78, 17.67], [0.9, 4.38, 17.97], [2.7, 2.17, 20.04], [0.9, 0.58, 20.33], [2.7, 3.83, 22.93], [0.9, 2.24, 23.23], [-4.5, 8.85, 25.3], [0.9, 1.63, 25.59], [2.73, 2.95, 27.95], [0.88, 4.49, 28.41], [2.67, 2.44, 30.37], [0.98, 0.85, 30.81], [2.7, 7.06, 7.05], [0.9, 8.66, 7.36], [2.7, 6.47, 9.39], [0.9, 4.87, 9.69], [2.7, 8.24, 12.41], [0.9, 6.64, 12.71], [2.7, 4.44, 14.78], [0.9, 6.03, 15.07], [2.7, 7.19, 17.67], [0.9, 8.79, 17.97], [2.7, 6.58, 20.04], [0.9, 4.99, 20.33], [2.7, 8.24, 22.93], [0.9, 6.64, 23.23], [2.7, 4.44, 25.3], [0.9, 6.03, 25.59], [2.73, 7.08, 28.36], [0.94, 8.53, 28.63], [2.86, 6.12, 31.11], [0.88, 4.7, 30.92], [-4.5, 7.06, 7.05], [-6.3, 8.66, 7.36], [-4.5, 6.47, 9.39], [0.9, 9.28, 9.69], [-4.5, 8.24, 12.41], [0.9, 11.05, 12.71], [2.7, 8.85, 14.78], [0.9, 10.44, 15.07], [-4.5, 7.19, 17.67], [-6.3, 8.79, 17.97], [-4.5, 6.58, 20.04], [0.9, 9.4, 20.33], [-4.5, 8.24, 22.93], [0.9, 11.05, 23.23], [2.7, 8.85, 25.3], [0.9, 10.44, 25.59], [-4.6, 7.06, 28.55], [-6.33, 8.72, 28.62], [-4.75, 6.37, 31.0], [0.67, 9.16, 31.18], [-0.9, 2.65, 7.05], [-2.7, 4.25, 7.36], [-0.9, 2.06, 9.39], [4.51, 4.87, 9.69], [-0.9, 3.83, 12.41], [4.5, 6.64, 12.71], [6.3, 4.44, 14.78], [4.5, 6.03, 15.07], [-0.9, 2.78, 17.67], [-2.7, 4.38, 17.97], [-0.9, 2.17, 20.04], [4.5, 4.99, 20.33], [-0.9, 3.83, 22.93], [4.5, 6.64, 23.23], [6.3, 4.44, 25.3], [4.5, 6.03, 25.59], [-0.92, 2.86, 28.24], [-2.79, 4.3, 28.84], [-0.79, 2.32, 30.6], [4.74, 4.82, 31.46], [2.92, 5.89, 46.75], [2.41, 8.41, 46.2], [2.92, 5.89, 44.03], [2.4, 8.41, 43.41], [3.95, 7.47, 41.84], [1.37, 6.84, 41.16], [3.95, 7.47, 39.09], [1.37, 6.84, 38.4], [2.92, 5.89, 36.77], [2.41, 8.42, 36.21], [2.9, 5.91, 33.84], [2.42, 8.45, 33.52], [-2.23, 4.63, 46.75], [-2.74, 7.15, 46.2], [-2.23, 4.63, 44.03], [-2.74, 7.15, 43.41], [-1.2, 6.21, 41.84], [-3.77, 5.58, 41.16], [-1.2, 6.21, 39.09], [-3.77, 5.58, 38.4], [-2.23, 4.63, 36.82], [-2.74, 7.16, 36.21], [-2.25, 4.62, 34.05], [-2.69, 7.13, 33.5], [-0.17, 7.78, 46.75], [-0.68, 10.3, 46.2], [-0.17, 7.78, 44.03], [-0.68, 10.3, 43.41], [0.86, 9.36, 41.84], [-1.71, 8.73, 41.16], [0.86, 9.36, 39.09], [-1.71, 8.73, 38.4], [-0.17, 7.78, 36.78], [-0.69, 10.31, 36.19], [-0.13, 7.83, 33.92], [-0.66, 10.35, 33.45], [1.89, 10.93, 46.75], [-5.83, 9.04, 46.2], [1.89, 10.93, 44.03], [-5.83, 9.04, 43.41], [-4.29, 8.1, 41.84], [0.34, 11.88, 41.16], [-4.29, 8.1, 39.09], [0.34, 11.88, 38.4], [1.89, 10.94, 36.77], [-5.83, 9.05, 36.16], [-5.29, 6.57, 33.91], [-5.87, 9.08, 33.26], [-3.25, 9.67, 46.75], [3.44, 3.37, 46.2], [-3.26, 9.67, 44.03], [3.43, 3.37, 43.41], [-2.23, 11.25, 41.84], [2.4, 1.8, 41.16], [-2.23, 11.25, 39.09], [2.4, 1.8, 38.4], [-3.26, 9.67, 36.78], [3.43, 3.37, 36.2], [-3.24, 9.62, 33.95], [3.4, 3.33, 33.45], [6.01, 4.0, 46.75], [5.49, 6.52, 46.2], [6.01, 4.0, 44.03], [5.49, 6.52, 43.41], [-0.17, 1.17, 41.84], [4.46, 4.95, 41.16], [-0.17, 1.17, 39.09], [4.46, 4.95, 38.4], [6.0, 4.01, 36.8], [5.49, 6.52, 36.2], [5.96, 4.02, 34.03], [5.52, 6.55, 33.44], [0.86, 2.74, 46.75], [0.35, 5.26, 46.2], [0.86, 2.74, 44.03], [0.35, 5.26, 43.41], [1.89, 4.32, 41.84], [-0.68, 3.69, 41.16], [1.89, 4.32, 39.09], [-0.68, 3.69, 38.4], [0.86, 2.74, 36.83], [0.35, 5.24, 36.2], [0.87, 2.75, 34.11], [0.3, 5.25, 33.47]], "largest_force_eV_per_A": 0.069}, "run_times": ["structure search with the learned potential PET-MAD and D3 (204 atoms): 354 s on 16 vCPUs (Intel Xeon).", "r²SCAN+rVV10 potentials and edges of a bulk crystal in our DFT code (8 atoms): 6 s on 16 vCPUs (Intel Xeon).", "HSE06 band edges of a bulk crystal in our DFT code (8 atoms): 6 s on 16 vCPUs (AMD EPYC).", "r²SCAN+rVV10 relaxation of a slab in our DFT code, 3 runs (84 to 204 atoms): 55 to 461 s each on 16 vCPUs (AMD EPYC).", "r²SCAN+rVV10 single point of a slab in our DFT code (204 atoms): 303 s on 60 vCPUs (Intel Xeon).", "r²SCAN+rVV10 single point of a slab in our DFT code, 2 runs (84 to 120 atoms): 70 to 135 s each on 16 vCPUs (AMD EPYC)."]}